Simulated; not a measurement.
{"series": "Wet etching by H₂F₃⁻, with 3 further water molecules: Si(OH)₃ bound to SiH₃ through a bridge", "what_changes": "the bridge", "about": "These values are gathered from the members' own records, and the series may have further members that aren't given here. A pair of members is compared in the methods that have both. The methods disagree on it if two put it in opposite orders, each by more than any stated margin, and it's otherwise too close to tell if one is within that margin. Signs are counted likewise. A percentage is null where the mean size is within the margin. Agreement between methods doesn't show that they're right.", "quantities": [{"quantity": "the free-energy barrier at 25 °C, in kJ/mol, as the largest rise from the separate reactants, their complex or an intermediate", "methods_and_checks": ["Each cluster is a free molecule, whose name gives the bond that breaks after a dash, or as atoms 1 and 2 of its SMILES, and one step's rate isn't a film's etch rate. The functionals' values are def2-TZVPD single points by PySCF 2.15.1, in SMD water unless another continuum is named, on B3LYP-D4's structures, which a learned potential proposed, and with B3LYP-D4's vibrations. Any CCSD(T) is Psi4 1.11's DLPNO, with MP2's correction to the basis limit and ωB97M-V's solvation. The separate reactants are the cluster alone, and the etchant with its waters, each at 1 mol/L but for water, which is pure. Every method's barrier is along the path whose top is the lowest found by ωB97M-V, though it may start from a minimum beside that path, and every method's highest free energy is on that same path, which needn't be the lowest by the other methods. These calculations missed their check against measurements. ωB97M-V's barriers are 13 kJ/mol (17%) off on average for molecules in water, and order 49 of 53 clearly different pairs rightly, but its differences are about as far off as the measured ones are large. Against films' etch rates it's 27 kJ/mol (30%) off for Si, Ge and their compounds, and 44 (54%) too low for metals' oxides. It orders only 24 of 35 clear pairs of films rightly, and wrongly makes nitride faster than silica in dilute HF, and Ge slower than Si in H₂O₂."], "members": [{"member": "Si(OH)₃–OSiH₃", "note": "Associative.", "ωB97M-V": 45.7, "PBE0-D3(BJ)": 54.1, "LC-ωPBE-D3(BJ)": 55.8, "ωB97M-V in C-PCM": 48.2}, {"member": "Si(OH)₃–NHSiH₃", "note": "Associative.", "ωB97M-V": 50.9, "PBE0-D3(BJ)": 56.6, "r²SCAN-D4": 43.8, "LC-ωPBE-D3(BJ)": 58.0, "ωB97M-V in C-PCM": 59.5}, {"member": "Si(OH)₃–N(SiH₃)₂", "note": "Associative.", "ωB97M-V": 50.2, "PBE0-D3(BJ)": 58.9, "r²SCAN-D4": 49.5, "LC-ωPBE-D3(BJ)": 59.3, "ωB97M-V in C-PCM": 62.0}]}, {"quantity": "the path's highest free energy above the separate reactants at 25 °C, in kJ/mol", "methods_and_checks": ["Each cluster is a free molecule, whose name gives the bond that breaks after a dash, or as atoms 1 and 2 of its SMILES, and one step's rate isn't a film's etch rate. The functionals' values are def2-TZVPD single points by PySCF 2.15.1, in SMD water unless another continuum is named, on B3LYP-D4's structures, which a learned potential proposed, and with B3LYP-D4's vibrations. Any CCSD(T) is Psi4 1.11's DLPNO, with MP2's correction to the basis limit and ωB97M-V's solvation. The separate reactants are the cluster alone, and the etchant with its waters, each at 1 mol/L but for water, which is pure. Every method's barrier is along the path whose top is the lowest found by ωB97M-V, though it may start from a minimum beside that path, and every method's highest free energy is on that same path, which needn't be the lowest by the other methods. These calculations missed their check against measurements. ωB97M-V's barriers are 13 kJ/mol (17%) off on average for molecules in water, and order 49 of 53 clearly different pairs rightly, but its differences are about as far off as the measured ones are large. Against films' etch rates it's 27 kJ/mol (30%) off for Si, Ge and their compounds, and 44 (54%) too low for metals' oxides. It orders only 24 of 35 clear pairs of films rightly, and wrongly makes nitride faster than silica in dilute HF, and Ge slower than Si in H₂O₂."], "members": [{"member": "Si(OH)₃–OSiH₃", "ωB97M-V": 45.7, "PBE0-D3(BJ)": 54.1, "LC-ωPBE-D3(BJ)": 55.8, "ωB97M-V in C-PCM": 48.2}, {"member": "Si(OH)₃–NHSiH₃", "ωB97M-V": 50.9, "PBE0-D3(BJ)": 56.6, "r²SCAN-D4": 41.3, "LC-ωPBE-D3(BJ)": 58.0, "ωB97M-V in C-PCM": 59.5}, {"member": "Si(OH)₃–N(SiH₃)₂", "ωB97M-V": 50.2, "PBE0-D3(BJ)": 58.9, "r²SCAN-D4": 47.6, "LC-ωPBE-D3(BJ)": 59.3, "ωB97M-V in C-PCM": 62.0}]}]}